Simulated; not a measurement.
{"material": "I4/mcm TiSb₂(110) on I4₁/amd Mg₂NF(001)", "family": "metals on semiconductors and insulators", "design": {"substrate": "Mg2NF", "film": "TiSb2", "fit": 1}, "method": "One abrupt interface between two stoichiometric slabs in vacuum, at 0 K, with the film strained to the substrate. Indices are on the axes of each space group's standard setting. Each crystal was relaxed beforehand in r²SCAN+rVV10 in VASP. The learned potential PET-MAD ranked its faces and endings, and with D3 chose the arrangement, and but for magnetic metals and some other magnets set the film's thinning and inner displacements and each slab's far face, which DFT holds as they are. r²SCAN+rVV10 in our DFT code (PAW, 480 eV, dipole correction) relaxed up to 6 Å on each side of the interface, and the same atoms of each slab alone, for up to three pairs of endings. The values are those of the pair with the highest work of separation less the cost of its two cuts, which is the potential's less what the bare slabs gain in DFT. Band edges are those of the unstrained bulk crystals in HSE06, plus any spin–orbit shift from r²SCAN in VASP, lined up by the atoms' potentials in each slab's middle, and followed to the interface along any field there.", "check_against_measurements": {"summary": "The barriers were compared with published measurements on 249 pairs, whatever face was measured and with a pair's two barriers related by its measured gap, and were 0.45 eV off for electrons and 0.53 for holes (root mean square), with the largest misses on wide gaps. Their differences between two substrates under one metal beat predicting none, though for electrons only narrowly without the gaps of over 5 eV, but those between two metals on one substrate didn't: they were 0.44 eV off against 0.38, though 70% of those measured at 0.2 eV or more had the right sign. The works were compared with those of 62 pairs, mostly from liquid drops on ceramics or glass and then raised by 28% (the median by which the solid metals' calculated surface energies exceed their liquids' measured surface tensions), and were 0.76 J/m² too high on average, most of all on nitrides, SiC and diamond, and their differences were worse than predicting none (1.04 against 0.54 J/m²). The dipole is unchecked. Where two metals' barriers were calculated to differ by 0.65 eV or more, the measured difference was typically a third of that, so a ranking of metals is the calculation's, and may not hold in real contacts. The 25 electron barriers that were calculated at 0.6 eV or less, with 1.5 eV or more for holes, were 0.5 eV too low on average. About a fifth of the library was added after this comparison: most of its magnets, ordered alloys and semimetals, every crystal of over 24 atoms, and those with Pr, Nd or a noble gas. Eleven electron barriers with those metals, seven of them Cr's, were then 0.77 eV off, or 0.43 without Cr on BN, which was 2.2 eV too low. Three more were stopped unfinished.", "properties": {"electron barrier": {"bar": "missed, with an error in a change of substrate of 0.63 eV, against a bar of 0.40 and 1.31 for predicting no change", "least_change_taken_as_resolved": "0.65 eV"}, "hole barrier": {"bar": "missed, with an error in a change of substrate of 0.80 eV, against a bar of 0.40 and 1.71 for predicting no change", "least_change_taken_as_resolved": "0.8 eV"}}, "failed": {"a barrier's change between two metals on one substrate": "an error of 0.44 eV, against a bar of 0.40 and 0.38 for predicting no change", "work of separation": "an error in a change of 1.04 J/m², against a bar of 0.45 and 0.54 for predicting no change"}}, "known_limit": "Against measurements of liquid metals on crystals with a gap, this method's works of separation did worse than predicting no change. They are those of ideal, clean faces, and can be many times the measured ones, above all on diamond, SiC and nitrides. Our DFT code often warns that a k-mesh, which is shifted off Γ, lacks the crystal's symmetry. For 107 bulk crystals with that warning, the HSE06 gaps were within 0.1 eV of VASP's. Its effect on the slabs is untested.", "warnings": ["Nothing tests how far the two crystals would react in time, or whether this interface could be grown. Other faces, endings or oxygen contents can give very different values."], "caution": "Some of these results are doubtful; see the notes after them.", "substrate": {"formula": "Mg2NF", "space_group": "I4_1/amd", "lattice_lengths_A": [4.156, 4.156, 9.986], "face": "(001)", "cells_in_the_ending": 1, "outer_planes_before_relaxing": "Mg, NF at 0.4 Å, Mg at 0.7 Å, Mg at 2.5 Å", "on_the_relaxed_bare_face": "each element's outermost atom lies at a depth of 0.0 Å for Mg, 0.1 Å for F and 0.3 Å for N", "hse06_gap_eV": 3.67, "r2scan_rvv10_gap_without_spin_orbit_coupling_eV": 2.93, "spin_orbit_coupling_included": false, "bare_ionisation_energy_eV": 4.92, "bare_electron_affinity_eV": 1.25}, "film": {"formula": "TiSb2", "space_group": "I4/mcm", "lattice_lengths_A": [6.677, 6.677, 5.785], "face": "(110)", "cells_in_the_ending": 1, "outer_planes_before_relaxing": "Sb, Ti₂ at 0.9 Å, Sb at 1.9 Å", "on_the_relaxed_bare_face": "each element's outermost atom lies at a depth of 0.0 Å for Sb and 1.1 Å for Ti", "note": "The lattice lengths are the unstrained crystal's, and the bare levels the strained film's.", "bare_work_function_eV": 4.67}, "fit": "3 cells of TiSb₂(110) on 5 of Mg₂NF(001), with [001] along [110], in 86.4 Å² and 214 atoms; the film is strained by +3.7% and +1.6% in the plane and −1.2% along its normal", "values": {"electron_barrier_eV": 1.33, "hole_barrier_eV": 2.34, "work_of_separation_J_per_m2": 0.78, "shortest_distance_across_A": 1.89, "interface_dipole_eV": 2.09}, "standard_errors": {}, "definitions": {"electron_barrier_eV": "The substrate's conduction edge less the Fermi level.", "hole_barrier_eV": "The Fermi level less the substrate's valence edge.", "work_of_separation_J_per_m2": "The energy to part the interface into two relaxed slabs, with the film still strained.", "shortest_distance_across_A": "The shortest distance between an atom of the substrate and one of the film.", "interface_dipole_eV": "How far joining raises the film's levels against the substrate's, from where a common vacuum level puts them."}, "search": ["the learned potential PET-MAD, with D3's dispersion, relaxed 32 placings of 2 pairs of endings, and has a work of separation of 0.90 J/m² for this one", "Mg₂NF ends, before relaxing and in one cell of its face, in Mg, NF at 0.4 Å, Mg at 0.7 Å, Mg at 2.5 Å", "TiSb₂ ends, before relaxing and in one cell of its face, in Sb, Ti₂ at 0.9 Å, Sb at 1.9 Å"], "other_endings": ["in the same DFT with TiSb₂ ending in Sb₂, Sb at 1.4 Å, Ti₂ at 2.4 Å, which ranks 0.32 J/m² behind: electron barrier 2.74 eV, hole barrier 0.93 eV, dipole +1.00 eV and work of separation 0.50 J/m², with a bare work function of 4.99 eV for TiSb₂ and Sb–Mg nearest across (its joined cell's furthest atom, of Sb, moved 0.26 Å)"], "bonding": "shortest distance across 1.89 Å (Ti–N, the film's atom first); contacts within 1.17 times their covalent radii and 0.7 Å of both atoms' shortest: Ti–N 2.3 per nm² at 1.89–1.94 Å, Sb–Mg 6.9 per nm² at 2.78–3.27 Å, Ti–Mg 1.2 per nm² at 3.51 Å", "structure": {"cell_A": [[4.156, 4.156, 0.0], [-12.468, 8.312, 0.0], [0.0, 0.0, 46.08]], "symbols": "Mg N F Mg Mg N F Mg Mg N F Mg Mg N F Mg Mg N F Mg Mg N F Mg Mg N F Mg Mg N F Mg Mg N F Mg Mg N F Mg Mg N F Mg Mg N F Mg Mg N F Mg Mg N F Mg Mg N F Mg Mg N F Mg Mg N F Mg Mg N F Mg Mg N F Mg Mg N F Mg Mg N F Mg Mg N F Mg Mg N F Mg Mg N F Mg Mg N F Mg Mg N F Mg Mg N F Mg Mg N F Mg Mg N F Mg Mg N F Mg Mg N F Mg Mg N F Mg Mg N F Mg Mg N F Mg Mg N F Mg Mg N F Mg Mg N F Mg Mg N F Mg Mg N F Mg Mg N F Mg Sb Sb Sb Ti Ti Sb Sb Sb Sb Ti Ti Sb Sb Sb Sb Ti Ti Sb Sb Sb Sb Ti Ti Sb Sb Sb Sb Ti Ti Sb Sb Sb Sb Ti Ti Sb Sb Sb Sb Ti Ti Sb Sb Sb Sb Ti Ti Sb Sb Sb Sb Ti Ti Sb", "substrate_atoms": 160, "positions_from_the_learned_potential_A": [[-6.24, 10.39, 6.67], [-10.39, 8.31, 7.0], [-8.31, 6.23, 6.73], [-8.32, 8.31, 7.26], [-10.39, 8.31, 9.1], [-8.31, 8.31, 9.47], [-6.24, 10.39, 9.53], [-8.31, 10.39, 9.86], [-8.31, 8.31, 11.6], [-8.31, 6.23, 11.97], [-10.39, 8.31, 11.97], [-6.23, 10.39, 12.34], [-8.31, 6.23, 14.1], [-6.23, 10.39, 14.47], [-8.31, 8.31, 14.47], [-6.23, 8.31, 14.84], [-6.23, 10.39, 16.6], [-10.39, 8.31, 16.97], [-8.31, 6.23, 16.97], [-8.31, 8.31, 17.34], [-10.39, 8.31, 19.09], [-8.31, 8.31, 19.46], [-6.23, 10.39, 19.46], [-8.31, 10.39, 19.83], [-8.33, 8.33, 21.6], [-8.35, 6.26, 21.93], [-10.37, 8.32, 21.95], [-6.23, 10.41, 22.09], [-8.3, 6.23, 24.07], [-6.13, 10.33, 24.85], [-8.31, 8.34, 24.25], [-6.28, 8.13, 24.87], [-2.08, 6.23, 6.67], [-2.08, 8.31, 7.0], [-0.0, 6.23, 6.73], [-4.16, 4.15, 7.26], [-2.08, 8.31, 9.1], [-4.16, 4.16, 9.47], [-2.08, 6.23, 9.53], [-4.16, 6.23, 9.86], [-4.16, 4.16, 11.6], [-0.0, 6.23, 11.97], [-2.08, 8.31, 11.97], [-2.08, 6.23, 12.34], [-0.0, 6.23, 14.1], [-2.08, 6.23, 14.47], [-4.16, 4.16, 14.47], [-2.08, 4.16, 14.84], [-2.08, 6.23, 16.6], [-2.08, 8.31, 16.97], [-0.0, 6.23, 16.97], [-4.16, 4.16, 17.34], [-2.08, 8.31, 19.09], [-4.16, 4.16, 19.46], [-2.08, 6.23, 19.46], [-4.16, 6.23, 19.83], [-4.15, 4.14, 21.62], [-0.04, 6.21, 21.96], [-2.08, 8.3, 22.05], [-2.08, 6.24, 22.11], [0.01, 6.18, 24.13], [-2.16, 6.3, 24.69], [-4.16, 4.14, 24.1], [-2.12, 4.07, 24.46], [-6.24, 6.23, 6.67], [-6.24, 8.31, 7.0], [-4.16, 6.23, 6.73], [-4.16, 8.31, 7.26], [-6.24, 8.31, 9.1], [-4.16, 8.31, 9.47], [-6.24, 6.23, 9.53], [-8.31, 6.23, 9.86], [-4.16, 8.31, 11.6], [-4.16, 6.23, 11.97], [-6.23, 8.31, 11.97], [-6.23, 6.23, 12.34], [-4.16, 6.23, 14.1], [-6.23, 6.23, 14.47], [-4.16, 8.31, 14.47], [-6.23, 4.16, 14.84], [-6.23, 6.23, 16.6], [-6.23, 8.31, 16.97], [-4.16, 6.23, 16.97], [-4.16, 8.31, 17.34], [-6.23, 8.31, 19.09], [-4.16, 8.31, 19.46], [-6.23, 6.23, 19.46], [-8.31, 6.23, 19.83], [-4.17, 8.32, 21.63], [-4.12, 6.22, 21.91], [-6.24, 8.33, 21.87], [-6.25, 6.28, 22.18], [-4.21, 6.28, 24.02], [-6.23, 6.25, 24.21], [-4.17, 8.31, 23.95], [-6.22, 4.26, 24.51], [2.07, 2.08, 6.67], [2.07, 4.16, 7.0], [-8.31, 10.39, 6.73], [4.15, 4.15, 7.26], [2.08, 4.16, 9.1], [4.15, 4.16, 9.47], [-10.39, 10.39, 9.53], [-0.0, 2.08, 9.86], [4.16, 4.16, 11.6], [-8.31, 10.39, 11.97], [2.08, 4.16, 11.97], [2.08, 2.08, 12.34], [-8.31, 10.39, 14.1], [2.08, 2.08, 14.47], [4.16, 4.16, 14.47], [-10.39, 8.31, 14.84], [2.08, 2.08, 16.6], [2.08, 4.16, 16.97], [-8.31, 10.39, 16.97], [0.0, 0.0, 17.34], [2.08, 4.16, 19.09], [4.16, 4.16, 19.46], [2.08, 2.08, 19.46], [0.0, 2.08, 19.83], [-12.44, 8.32, 21.6], [-8.27, 10.4, 21.98], [2.08, 4.14, 21.81], [2.09, 2.11, 22.31], [-8.28, 10.44, 24.12], [2.09, 2.16, 24.41], [-12.24, 8.3, 24.25], [-10.34, 8.49, 25.02], [-2.08, 2.08, 6.67], [-2.08, 4.16, 7.0], [-0.0, 2.08, 6.73], [-0.0, 4.15, 7.26], [-2.08, 4.16, 9.1], [-0.0, 4.16, 9.47], [-2.08, 2.08, 9.53], [-0.0, 6.23, 9.86], [-0.0, 4.16, 11.6], [-0.0, 2.08, 11.97], [-2.08, 4.16, 11.97], [-2.08, 2.08, 12.34], [-0.0, 2.08, 14.1], [-2.08, 2.08, 14.47], [-0.0, 4.16, 14.47], [2.08, 4.16, 14.84], [-2.08, 2.08, 16.6], [-2.08, 4.16, 16.97], [-0.0, 2.08, 16.97], [0.0, 4.16, 17.34], [-2.08, 4.16, 19.09], [-0.0, 4.16, 19.46], [-2.08, 2.08, 19.46], [0.0, 6.23, 19.83], [0.01, 4.13, 21.6], [-0.0, 2.07, 21.94], [-2.1, 4.17, 22.25], [-2.07, 1.97, 22.27], [-0.0, 2.05, 24.1], [-2.09, 1.97, 24.36], [-0.11, 4.17, 24.21], [2.04, 4.16, 24.95], [-2.15, 8.24, 39.41], [-8.51, 6.24, 39.41], [0.41, 6.04, 38.12], [-4.64, 4.51, 37.08], [-2.5, 6.53, 37.09], [-7.4, 5.16, 36.26], [1.27, 4.8, 34.78], [-0.83, 6.88, 34.78], [-7.4, 5.15, 33.35], [-2.56, 6.54, 32.45], [-4.63, 4.46, 32.45], [0.18, 5.9, 31.53], [-2.14, 8.31, 30.11], [-8.4, 6.26, 30.09], [0.16, 5.84, 28.1], [-4.62, 4.45, 27.83], [-2.36, 6.4, 26.61], [-7.31, 5.21, 26.98], [-0.77, 2.69, 39.41], [-2.97, 4.85, 39.41], [-10.67, 8.81, 38.12], [0.91, 3.13, 37.08], [-1.11, 0.99, 37.09], [-1.86, 3.77, 36.26], [-9.82, 7.57, 34.78], [0.55, 1.34, 34.78], [-1.86, 3.77, 33.35], [-1.17, 1.0, 32.45], [0.91, 3.07, 32.45], [-10.82, 8.59, 31.56], [-0.85, 2.74, 30.2], [-2.98, 4.83, 30.13], [-10.83, 8.59, 28.1], [0.93, 3.08, 28.01], [-1.17, 0.98, 27.99], [-1.78, 3.67, 27.16], [-7.69, 9.62, 39.41], [2.57, 3.46, 39.41], [-5.13, 7.43, 38.12], [-6.02, 10.06, 37.08], [-8.04, 7.92, 37.09], [-8.78, 10.7, 36.26], [-4.27, 6.19, 34.78], [-6.37, 8.27, 34.78], [-8.79, 10.69, 33.35], [-8.1, 7.92, 32.45], [-6.02, 10.0, 32.45], [-5.43, 7.12, 31.54], [-7.71, 9.59, 30.13], [2.67, 3.4, 30.2], [-5.16, 7.35, 27.69], [-5.99, 10.2, 26.73], [-8.03, 8.0, 27.82], [-8.83, 10.82, 27.07]], "relaxed_positions_A": [[-6.24, 10.39, 6.67], [-10.39, 8.31, 7.0], [-8.31, 6.23, 6.73], [-8.32, 8.31, 7.26], [-10.39, 8.31, 9.1], [-8.31, 8.31, 9.47], [-6.24, 10.39, 9.53], [-8.31, 10.39, 9.86], [-8.31, 8.31, 11.6], [-8.31, 6.23, 11.97], [-10.39, 8.31, 11.97], [-6.23, 10.39, 12.34], [-8.31, 6.23, 14.1], [-6.23, 10.39, 14.47], [-8.31, 8.31, 14.47], [-6.23, 8.31, 14.84], [-6.23, 10.39, 16.6], [-10.39, 8.31, 16.97], [-8.31, 6.23, 16.97], [-8.31, 8.31, 17.34], [-10.39, 8.31, 19.09], [-8.31, 8.31, 19.46], [-6.23, 10.39, 19.46], [-8.31, 10.39, 19.83], [-8.33, 8.33, 21.61], [-8.35, 6.26, 21.93], [-10.37, 8.32, 21.95], [-6.23, 10.41, 22.18], [-8.28, 6.23, 24.09], [-6.13, 10.32, 24.86], [-8.33, 8.34, 24.3], [-6.29, 8.12, 24.94], [-2.08, 6.23, 6.67], [-2.08, 8.31, 7.0], [-0.0, 6.23, 6.73], [-4.16, 4.15, 7.26], [-2.08, 8.31, 9.1], [-4.16, 4.16, 9.47], [-2.08, 6.23, 9.53], [-4.16, 6.23, 9.86], [-4.16, 4.16, 11.6], [0.0, 6.23, 11.97], [-2.08, 8.31, 11.97], [-2.08, 6.23, 12.34], [0.0, 6.23, 14.1], [-2.08, 6.23, 14.47], [-4.16, 4.16, 14.47], [-2.08, 4.16, 14.84], [-2.08, 6.23, 16.6], [-2.08, 8.31, 16.97], [0.0, 6.23, 16.97], [-4.16, 4.16, 17.34], [-2.08, 8.31, 19.09], [-4.16, 4.16, 19.46], [-2.08, 6.23, 19.46], [-4.16, 6.23, 19.83], [-4.15, 4.14, 21.64], [-0.04, 6.22, 21.96], [-2.07, 8.3, 22.09], [-2.08, 6.24, 22.22], [0.03, 6.18, 24.14], [-2.16, 6.3, 24.68], [-4.17, 4.14, 24.14], [-2.11, 4.02, 24.53], [-6.24, 6.23, 6.67], [-6.24, 8.31, 7.0], [-4.16, 6.23, 6.73], [-4.16, 8.31, 7.26], [-6.24, 8.31, 9.1], [-4.16, 8.31, 9.47], [-6.24, 6.23, 9.53], [-8.31, 6.23, 9.86], [-4.16, 8.31, 11.6], [-4.16, 6.23, 11.97], [-6.23, 8.31, 11.97], [-6.23, 6.23, 12.34], [-4.16, 6.23, 14.1], [-6.23, 6.23, 14.47], [-4.16, 8.31, 14.47], [-6.23, 4.16, 14.84], [-6.23, 6.23, 16.6], [-6.23, 8.31, 16.97], [-4.16, 6.23, 16.97], [-4.16, 8.31, 17.34], [-6.23, 8.31, 19.09], [-4.16, 8.31, 19.46], [-6.23, 6.23, 19.46], [-8.31, 6.23, 19.83], [-4.16, 8.32, 21.66], [-4.12, 6.22, 21.91], [-6.23, 8.34, 21.86], [-6.25, 6.29, 22.2], [-4.22, 6.27, 24.03], [-6.23, 6.27, 24.24], [-4.15, 8.32, 23.92], [-6.24, 4.28, 24.54], [2.07, 2.08, 6.67], [2.07, 4.16, 7.0], [-8.31, 10.39, 6.73], [4.15, 4.15, 7.26], [2.08, 4.16, 9.1], [4.15, 4.16, 9.47], [-10.39, 10.39, 9.53], [-0.0, 2.08, 9.86], [4.16, 4.16, 11.6], [-8.31, 10.39, 11.97], [2.08, 4.16, 11.97], [2.08, 2.08, 12.34], [-8.31, 10.39, 14.1], [2.08, 2.08, 14.47], [4.16, 4.16, 14.47], [-10.39, 8.31, 14.84], [2.08, 2.08, 16.6], [2.08, 4.16, 16.97], [-8.31, 10.39, 16.97], [0.0, 0.0, 17.34], [2.08, 4.16, 19.09], [4.16, 4.16, 19.46], [2.08, 2.08, 19.46], [0.0, 2.08, 19.83], [-12.45, 8.32, 21.62], [-8.27, 10.4, 21.99], [2.08, 4.13, 21.76], [2.08, 2.11, 22.32], [-8.32, 10.45, 24.17], [2.07, 2.17, 24.4], [-12.22, 8.3, 24.22], [-10.36, 8.54, 25.05], [-2.08, 2.08, 6.67], [-2.08, 4.16, 7.0], [-0.0, 2.08, 6.73], [-0.0, 4.15, 7.26], [-2.08, 4.16, 9.1], [-0.0, 4.16, 9.47], [-2.08, 2.08, 9.53], [-0.0, 6.23, 9.86], [0.0, 4.16, 11.6], [0.0, 2.08, 11.97], [-2.08, 4.16, 11.97], [-2.08, 2.08, 12.34], [0.0, 2.08, 14.1], [-2.08, 2.08, 14.47], [0.0, 4.16, 14.47], [2.08, 4.16, 14.84], [-2.08, 2.08, 16.6], [-2.08, 4.16, 16.97], [0.0, 2.08, 16.97], [0.0, 4.16, 17.34], [-2.08, 4.16, 19.09], [0.0, 4.16, 19.46], [-2.08, 2.08, 19.46], [0.0, 6.23, 19.83], [-0.0, 4.13, 21.63], [-0.01, 2.07, 21.93], [-2.11, 4.17, 22.27], [-2.08, 1.96, 22.29], [-0.01, 2.04, 24.08], [-2.08, 1.95, 24.36], [-0.12, 4.16, 24.19], [2.03, 4.15, 25.0], [-2.16, 8.24, 39.65], [-8.51, 6.24, 39.66], [0.41, 6.04, 38.37], [-4.64, 4.52, 37.32], [-2.5, 6.54, 37.34], [-7.4, 5.16, 36.51], [1.26, 4.8, 35.03], [-0.84, 6.89, 35.03], [-7.41, 5.15, 33.6], [-2.56, 6.54, 32.7], [-4.63, 4.46, 32.7], [0.17, 5.91, 31.84], [-2.14, 8.32, 30.35], [-8.37, 6.27, 30.34], [0.24, 5.91, 28.26], [-4.57, 4.44, 28.05], [-2.36, 6.38, 26.61], [-7.38, 5.09, 27.06], [-0.77, 2.7, 39.65], [-2.97, 4.85, 39.66], [-10.67, 8.81, 38.37], [0.9, 3.13, 37.32], [-1.12, 0.99, 37.34], [-1.86, 3.77, 36.51], [-9.82, 7.58, 35.03], [0.55, 1.35, 35.03], [-1.86, 3.77, 33.6], [-1.17, 1.0, 32.7], [0.91, 3.07, 32.7], [-10.83, 8.57, 31.85], [-0.84, 2.73, 30.43], [-2.98, 4.77, 30.41], [-10.74, 8.65, 28.21], [0.96, 3.13, 28.25], [-1.13, 0.99, 28.21], [-1.72, 3.76, 27.28], [-7.7, 9.62, 39.65], [2.57, 3.47, 39.66], [-5.13, 7.43, 38.37], [-6.02, 10.06, 37.32], [-8.04, 7.92, 37.34], [-8.79, 10.7, 36.51], [-4.28, 6.19, 35.03], [-6.38, 8.27, 35.03], [-8.79, 10.7, 33.6], [-8.1, 7.93, 32.7], [-6.02, 10.0, 32.7], [-5.51, 7.04, 31.85], [-7.76, 9.6, 30.42], [2.68, 3.41, 30.45], [-5.23, 7.3, 27.92], [-5.98, 10.22, 26.74], [-8.02, 8.03, 28.03], [-8.74, 10.89, 27.21]], "largest_force_eV_per_A": 0.034}, "notes_on_the_results": {"warnings": ["The joined cell has rearranged, moving an atom of Ti in TiSb₂ by 1.5 Å, and another search could end elsewhere."]}, "run_times": ["structure search with the learned potential PET-MAD and D3 (214 atoms): 449 s on 16 vCPUs (AMD EPYC).", "r²SCAN+rVV10 potentials and edges of a bulk crystal in our DFT code (8 atoms): 4 s on 16 vCPUs (AMD EPYC).", "HSE06 band edges of a bulk crystal in our DFT code (8 atoms): 4 s on 16 vCPUs (AMD EPYC).", "r²SCAN+rVV10 relaxation of a slab in our DFT code, 5 runs (54 to 214 atoms): 83 to 2,214 s each on 16 vCPUs (AMD EPYC, Intel Xeon).", "r²SCAN+rVV10 single point of a slab in our DFT code, 5 runs (54 to 214 atoms): 61 to 1,084 s each on 16 vCPUs (Intel Xeon)."]}